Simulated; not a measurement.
{"step": "Ta(CH3)Br4* + H* → TaBr4* + CH4*", "face": "Al₃Ta(110)", "method": "r²SCAN+rVV10 single points in two plane-wave PAW programs, our DFT code and VASP 6.6.1 (at 600 eV, mostly on its GW or hard potentials, with real-space projectors and from a rough start in RPBE), on a saddle and the minima on its two sides, as rev-vdW-DF2 made them from a learned potential's path. They share the slab of 84 atoms, the k-mesh and the smearing. Both values are without spin, so that they can be compared. rev-vdW-DF2 found no moment at the saddle, though r²SCAN may have a lower, magnetic state. The minima needn't be the lowest states of the reactants and products, and a star marks what is adsorbed. This tests the programs, and says nothing of the functional's own error.", "bonded": {"before": "Ta to 3 Al and 1 Ta; Br to 1 Al (×3); H to 1 Al", "top": "Ta to 4 Al and 1 Ta; Br to 1 Al (×3)", "after": "Ta to 4 Al and 1 Ta; Br to 1 Al (×4)"}, "top_above_the_minimum_before_it_eV": {"our DFT code": 0.699, "VASP": 0.701, "difference": "0.002 eV, 0.3% of their mean size"}, "top_above_the_minimum_after_it_eV": {"our DFT code": 1.937, "VASP": 1.928, "difference": "0.009 eV, 0.5% of their mean size"}, "run_times": ["r²SCAN+rVV10 single point on a slab in our DFT code, with a search for lower electronic states, 3 runs (94 atoms): 132 to 370 s each on 16 vCPUs (AMD EPYC, Intel Xeon)."]}